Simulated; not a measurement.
{"formula": "Ga4B6O15", "space_group": "R3", "property": "effective masses", "method": {"name": "r²SCAN without spin–orbit coupling or phonons, as the bare bands' conductivity masses, averaged over each edge's carriers at 300 K", "program": "The DFT code and BoltzTraP2 26.3.1", "known_error": "We have no test on bands as narrow as its holes', whose masses depend strongly on the functional, and whose real carriers often hop as small polarons, while in our tests the electrons' masses of 12 semiconductors were 8% off HSE06's."}, "notes": ["A carrier's mass is the harmonic mean over directions.", "The distance to the next band is the least at one k-point, among the states within 0.1 eV of the edge.", "Coordinates of k are in the reciprocal axes of the conventional cell.", "The remaining notes are on the crystal's structure and ground state.", "The gap in r²SCAN is typically 20 to 30% too narrow, by our tests."], "values": {"electron_mass_mₑ": 0.54, "electron_masses_by_direction_mₑ": {"in the ab plane": 0.53, "along c": 0.55}, "electron_density_of_states_mass_mₑ": 0.53, "effective_density_of_conduction_states_at_300_K_per_cm3": 9.7e+18, "conduction_bottom_at": "Γ", "distance_to_the_next_conduction_band_eV": 1.5, "hole_mass_mₑ": 3.7, "hole_masses_by_direction_mₑ": {"in the ab plane": 6.0, "along c": 2.1}, "hole_density_of_states_mass_mₑ": 5.6, "effective_density_of_valence_states_at_300_K_per_cm3": 3.4e+20, "valence_top_at": "near k = (0, 1, 0.02)", "distance_to_the_next_valence_band_eV": 0.28}, "structure": {"cell": {"a": 11.854, "c": 6.572}, "sites": [["Ga", "3a", 0, 0, 0], ["Ga", "9b", 0.0283, 0.7707, 0.0593], ["B", "9b", 0.1832, 0.0448, 0.3174], ["B", "9b", 0.1953, 0.725, 0.3241], ["O", "9b", 0.0538, 0.1528, 0.1888], ["O", "9b", 0.0717, 0.6842, 0.2629], ["O", "9b", 0.1542, 0.1201, 0.8558], ["O", "9b", 0.1614, 0.0337, 0.5264], ["O", "9b", 0.1779, 0.7968, 0.9006]], "relaxed_in": "r²SCAN", "starting_structure": "a guess, made by putting other elements into another crystal's structure, and relaxing or resizing it with learned potentials"}, "ground_state": {"method": "r²SCAN", "program": "dft", "energy_above_hull_meV_per_atom": 29, "magnetic_order": "none"}, "run_times": {"this_property": ["r²SCAN single point with band energies, 5 runs (25 atoms, 32 k-points): from 12 s (bands at 44 k-points) to 45 s (bands at 320 k-points) on 16 vCPUs, summing to 2.5 min.", "r²SCAN single point with band energies (25 atoms, 32 k-points, bands at 1 k-point): 13 s on 4 vCPUs (AMD EPYC).", "BoltzTraP2, band interpolation and Boltzmann transport (25 atoms, 5 bands, 331 irreducible k-points): 7 s on 4 vCPUs (AMD EPYC).", "Together these used 41 vCPU-minutes."]}}